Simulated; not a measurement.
{"subject": "Diffusion of Cl along the Σ3 (112)[1-10] symmetric tilt boundary of Ir (fcc)", "series": ["Solutes and the host's own atoms diffusing along the Σ3 (112)[1-10] symmetric tilt boundary of Ir (fcc), in which the moving element changes", "Diffusion of Cl along grain boundaries of Ir (fcc), in which the boundary changes", "Diffusion of Cl along the Σ3 (112)[1-10] symmetric tilt boundary of metals, in which the host changes"], "method": "Plane-wave PAW r²SCAN, at a cutoff of 570 eV, with no spin–orbit coupling, zero-point energy, tunnelling or entropy. The periodic cell has 128 sites and one defect, 8.6 Å from its images. Its size is fixed, as are the atoms at its second boundary, 12.8 Å away. The perfect crystal's cell has 108 sites, and meshes that are about as dense. A learned potential proposed the defect's forms and the hops between them, some of several atoms at once, within about 4.5 Å of the boundary. An optimiser of ours then relaxed on r²SCAN's forces the forms that might be lowest, and the forms and saddles of the lowest routes, aiming at 0.03 eV/Å, on 5 k-points and with a Gaussian smearing of 0.25 eV. Those runs had no spin. It passed by those of the host's hops that the potential, corrected by the case's DFT results, put about 0.3 eV or more under their route's top. Hops in which atoms pass from site to site in a ring round the cell were left out. Each relaxed hop was traced from end to end, in steps that move no atom by more than about 1 Å, so a short one may have no points but its ends and its top. No frequencies were calculated. Each energy is a single point on 31 k-points, with a search for lower electronic states, extrapolated from a smearing of 0.15 eV. There the program solves a few k-points and interpolates to the rest, and the search's trials take a coarser mesh. The other methods are such single points on r²SCAN's deciding structures, on 31 k-points, scaled to their own volume of Ir: PBEsol (390 eV, lengths × 0.9959) and RPBE (390 eV, lengths × 1.011). Lengths, charges and moments are r²SCAN's. A route is a chain of hops that carries Cl on without end, at least partly along the named direction, and its migration barrier is its highest point over that defect's lowest form. A guest and its vacancy or extra atom travel together, within about half the cell's width, so routes on which they part are left out. Each activation energy counts from the lowest state in its own cell, so where the boundary binds the mover it can have a higher one than the crystal and still carry more. An activation energy adds the cost of forming that defect from the lowest state of Cl in the same cell, with the host's atoms taken from or given to the perfect crystal.", "known_errors": "In random cases without a gap, a second search, twice as hard and on another potential, changed the easiest direction's value by 0.03 eV on average (2% of the mean value), and by over 0.1 eV in 4 of 32, and the other direction's by 0.02 eV on average (1% of the mean value), and by over 0.1 eV in 3 of 32. In tests, mostly of metals' grain boundaries, a new search in a cell of about twice the area changed the easiest direction's value by 0.15 eV on average (8% of the mean value), and by over 0.1 eV in 7 of 12, and the other direction's by 0.13 eV on average (6% of the mean value), and by over 0.1 eV in 3 of 11. One ordered boundary or interface at 0 K isn't a real one, which is more disordered and has many routes.", "lab_check": "This sort missed its lab check, of activation energies in metals. Differences between guests in one metal were off by 0.41 eV, or 148% of their measured size. Differences between metals' self-diffusion were off by 0.50 eV, or 54% of their measured size. Most guests' measurements are of the triple product, which includes segregation, and were compared with the route's top over the guest in the perfect crystal. The median of three of our higher-energy boundaries stood for a polycrystal. Each was taken in its easiest direction, though a real polycrystal needs the harder ones too.", "clean_boundary": {"method": "r²SCAN", "crystal": "fcc", "sigma": 3, "disorientation_deg": 60.0, "energy_J_m2": 0.97, "excess_volume_A": 0.23, "work_of_separation_J_m2": 4.98, "roomiest_hole_radius_A": 2.07, "roomiest_hole_radius_in_the_bulk_A": 1.92, "repeat_in_coincidence_cells": 1, "found_by": "A search of 2,336 trials on interatomic potentials, ranked by the learned PET-MAD, varied the grains' slide, the boundary's number of atoms and its repeat, at the crystal's composition. r²SCAN relaxed the lowest candidates, and this is the lowest of those that ended soundly, or the simplest that ties with it."}, "in_the_perfect_crystal": [{"defect": "Cl on a site", "searched": {"PET-MAD": {"starts": 5, "forms": 1}, "r²SCAN": {"forms": 1}}, "forms": [{"form": "A", "Cl": {"neighbours_A": {"Ir": [2.34, 2.34, 2.34]}, "next_atom_beyond_those_A": 2.84, "Voronoi_volume_A3": 14.7, "from_the_nearest_Ir_site_A": 0.6, "Bader_charge_e": -0.31}, "over_the_lowest_form_eV": {"r²SCAN": 0.0}}], "lowest_form_over_the_lowest_state_of_Cl_here_eV": {"r²SCAN": 0.2, "PBEsol": 0.0, "RPBE": 0.1}}, {"defect": "Cl in place of Ir, with one Ir vacancy", "searched": {"PET-MAD": {"starts": 26, "forms": 10, "paths": 221}, "r²SCAN": {"forms": 2, "paths": 1, "further_tops_looked_at": 5}}, "forms": [{"form": "A", "Cl": {"neighbours_A": {"Ir": [2.4, 2.4, 2.4, 2.4]}, "next_atom_beyond_those_A": 3.08, "Voronoi_volume_A3": 17.7, "from_the_nearest_Ir_site_A": 1.36, "Bader_charge_e": -0.37}, "emptiest_Ir_site_before_it_was_emptied": {"neighbours_A": {"Ir": [2.72, 2.72, 2.72, 2.72, 2.72, 2.72, 2.72, 2.72, 2.72, 2.72, 2.72, 2.72]}, "next_atom_beyond_those_A": 3.84, "Voronoi_volume_A3": 14.2}, "nearest_atom_to_that_site_now_A": 1.36, "Cl_to_that_A": 1.36, "over_the_lowest_form_eV": {"r²SCAN": 0.0}}, {"form": "B", "Cl": {"neighbours_A": {"Ir": [2.32, 2.35, 2.37]}, "next_atom_beyond_those_A": 2.79, "Voronoi_volume_A3": 14.8, "from_the_nearest_Ir_site_A": 0.63, "Bader_charge_e": -0.32}, "emptiest_Ir_site_before_it_was_emptied": {"neighbours_A": {"Ir": [2.72, 2.72, 2.72, 2.72, 2.72, 2.72, 2.72, 2.72, 2.72, 2.72, 2.72, 2.72]}, "next_atom_beyond_those_A": 3.84, "Voronoi_volume_A3": 14.2}, "nearest_atom_to_that_site_now_A": 2.52, "Cl_to_that_A": 4.37, "over_the_lowest_form_eV": {"r²SCAN": 1.72}}], "lowest_form_over_the_lowest_state_of_Cl_here_eV": {"r²SCAN": 0.0, "PBEsol": 0.2, "RPBE": 0.0}, "main_hops": [{"hop": 1, "between_forms": ["A", "B"], "atoms_that_move_A": [["Ir", 2.63], ["Cl", 1.42]], "Cl_at_the_top": {"neighbours_A": {"Ir": [2.35, 2.39, 2.46, 2.46, 2.53]}, "next_atom_beyond_those_A": 3.03, "Voronoi_volume_A3": 16.0, "Bader_charge_e": -0.35}, "top_over_its_two_ends_eV": {"r²SCAN": [3.19, 1.47]}, "top_over_the_lowest_form_eV": {"r²SCAN": 3.19}}], "lowest_route_in_any_direction": {"hops_in_a_repeat": 6, "repeat_A": 2.72, "highest_hop": 1, "migration_barrier_eV": {"r²SCAN": 3.19, "PBEsol": 3.26, "RPBE": 2.98}}}, {"defect": "Cl as an interstitial, or on a site beside an interstitial Ir atom", "not_calculated": "The learned potential put this defect's forms, and any routes that it found, over 1 eV above another's."}], "at_the_boundary": [{"defect": "Cl on a site", "searched": {"PET-MAD": {"starts": 22, "forms": 7}, "r²SCAN": {"forms": 2}}, "forms": [{"form": "A", "Cl": {"height_A": 1.35, "neighbours_A": {"Ir": [2.32, 2.34, 2.52, 2.73, 2.85]}, "next_atom_beyond_those_A": 2.93, "Voronoi_volume_A3": 16.2, "from_the_nearest_Ir_site_A": 0.72, "Bader_charge_e": -0.31}, "over_the_lowest_form_eV": {"r²SCAN": 0.0}}], "lowest_form_over_the_lowest_state_of_Cl_here_eV": {"r²SCAN": 0.0, "PBEsol": 0.0, "RPBE": 0.0}}, {"defect": "Cl in place of Ir, with one Ir vacancy", "searched": {"PET-MAD": {"starts": 148, "forms": 121, "paths": 588}, "r²SCAN": {"forms": 13, "paths": 10, "further_tops_looked_at": 7}}, "forms": [{"form": "A", "Cl": {"height_A": 0.28, "neighbours_A": {"Ir": [2.34, 2.39, 2.42]}, "next_atom_beyond_those_A": 3.08, "Voronoi_volume_A3": 19.1, "from_the_nearest_Ir_site_A": 1.02, "Bader_charge_e": -0.36}, "emptiest_Ir_site_before_it_was_emptied": {"height_A": 1.37, "neighbours_A": {"Ir": [2.62, 2.62, 2.67, 2.69, 2.69, 2.69, 2.69, 2.69, 2.69, 2.72, 2.72]}, "next_atom_beyond_those_A": 3.75, "Voronoi_volume_A3": 14.3}, "nearest_atom_to_that_site_now_A": 1.63, "Cl_to_that_A": 1.63, "over_the_lowest_form_eV": {"r²SCAN": 0.0}}, {"form": "B", "Cl": {"height_A": 1.36, "neighbours_A": {"Ir": [2.34, 2.34]}, "next_atom_beyond_those_A": 2.93, "Voronoi_volume_A3": 19.4, "from_the_nearest_Ir_site_A": 1.29, "Bader_charge_e": -0.35}, "emptiest_Ir_site_before_it_was_emptied": {"height_A": 0.54, "neighbours_A": {"Ir": [2.62, 2.62, 2.67, 2.67, 2.69, 2.69, 2.69, 2.72, 2.72, 2.77]}, "next_atom_beyond_those_A": 3.5, "Voronoi_volume_A3": 15.2}, "nearest_atom_to_that_site_now_A": 1.41, "Cl_to_that_A": 1.41, "over_the_lowest_form_eV": {"r²SCAN": 0.13}}, {"form": "C", "Cl": {"height_A": 0.58, "neighbours_A": {"Ir": [2.32, 2.32, 2.34]}, "next_atom_beyond_those_A": 3.11, "Voronoi_volume_A3": 19.3, "from_the_nearest_Ir_site_A": 1.21, "Bader_charge_e": -0.38}, "emptiest_Ir_site_before_it_was_emptied": {"height_A": 0.54, "neighbours_A": {"Ir": [2.62, 2.62, 2.67, 2.67, 2.69, 2.69, 2.69, 2.72, 2.72, 2.77]}, "next_atom_beyond_those_A": 3.5, "Voronoi_volume_A3": 15.2}, "nearest_atom_to_that_site_now_A": 1.51, "Cl_to_that_A": 1.51, "over_the_lowest_form_eV": {"r²SCAN": 0.22}}, {"form": "D", "Cl": {"height_A": 0.45, "neighbours_A": {"Ir": [2.32, 2.32, 2.38]}, "next_atom_beyond_those_A": 2.83, "Voronoi_volume_A3": 16.2, "from_the_nearest_Ir_site_A": 0.65, "Bader_charge_e": -0.33}, "emptiest_Ir_site_before_it_was_emptied": {"height_A": 2.01, "neighbours_A": {"Ir": [2.69, 2.69, 2.69, 2.72, 2.72, 2.72, 2.72, 2.74, 2.74, 2.77, 2.8]}, "next_atom_beyond_those_A": 3.81, "Voronoi_volume_A3": 15.3}, "nearest_atom_to_that_site_now_A": 2.64, "Cl_to_that_A": 3.48, "over_the_lowest_form_eV": {"r²SCAN": 1.55}}], "lowest_form_over_the_lowest_state_of_Cl_here_eV": {"r²SCAN": 0.57, "PBEsol": 0.85, "RPBE": 0.52}, "main_hops": [{"hop": 1, "between_forms": ["A", "C"], "atoms_that_move_A": [["Ir", 2.63], ["Cl", 1.15]], "Cl_at_the_top": {"height_A": 0.1, "neighbours_A": {"Ir": [2.21, 2.3, 2.34]}, "next_atom_beyond_those_A": 2.7, "Voronoi_volume_A3": 15.7, "Bader_charge_e": -0.37}, "top_over_its_two_ends_eV": {"r²SCAN": [2.15, 1.93]}, "top_over_the_lowest_form_eV": {"r²SCAN": 2.15}}, {"hop": 2, "between_forms": ["C", "one that isn't listed"], "atoms_that_move_A": [["Ir", 2.89], ["Cl", 1.39]], "Cl_at_the_top": {"height_A": 0.4, "neighbours_A": {"Ir": [2.32, 2.33, 2.35]}, "next_atom_beyond_those_A": 2.89, "Voronoi_volume_A3": 16.4, "Bader_charge_e": -0.32}, "top_over_the_lowest_form_eV": {"r²SCAN": 2.18}}, {"hop": 3, "between_forms": ["one that isn't listed", "one that isn't listed"], "atoms_that_move_A": [["Ir", 2.89], ["Cl", 1.2]], "Cl_at_the_top": {"height_A": 1.34, "neighbours_A": {"Ir": [2.37, 2.39, 2.46, 2.5]}, "next_atom_beyond_those_A": 2.8, "Voronoi_volume_A3": 16.2, "Bader_charge_e": -0.33}, "top_over_the_lowest_form_eV": {"r²SCAN": 2.21}}, {"hop": 4, "between_forms": ["C", "D"], "atoms_that_move_A": [["Ir", 2.85], ["Cl", 1.35]], "Cl_at_the_top": {"height_A": 0.71, "neighbours_A": {"Ir": [2.33, 2.34, 2.38, 2.42]}, "next_atom_beyond_those_A": 2.9, "Voronoi_volume_A3": 16.2, "Bader_charge_e": -0.35}, "top_over_its_two_ends_eV": {"r²SCAN": [2.04, 0.71]}, "top_over_the_lowest_form_eV": {"r²SCAN": 2.26}}], "lowest_route_along_[1-10]": {"hops_in_a_repeat": 10, "repeat_A": {"[1-10]": 2.72, "[11-1]": 0.0}, "highest_hop": 1, "migration_barrier_eV": {"r²SCAN": 2.15, "PBEsol": 2.08, "RPBE": 2.0}}, "lowest_route_along_[11-1]": {"hops_in_a_repeat": 16, "repeat_A": {"[1-10]": 0.0, "[11-1]": 6.66}, "highest_hop": 4, "migration_barrier_eV": {"r²SCAN": 2.26, "PBEsol": 2.23, "RPBE": 2.08}}}, {"defect": "Cl as an interstitial, or on a site beside an interstitial Ir atom", "searched": {"PET-MAD": {"starts": 134, "forms": 56, "paths": 530}, "r²SCAN": {"forms": 5, "paths": 8, "further_tops_looked_at": 45}}, "forms": [{"form": "A", "Cl": {"height_A": 0.1, "neighbours_A": {"Ir": [2.23, 2.26, 2.28, 2.28, 2.3]}, "next_atom_beyond_those_A": 3.19, "Voronoi_volume_A3": 13.5, "from_the_nearest_Ir_site_A": 1.61, "Bader_charge_e": -0.4}, "over_the_lowest_form_eV": {"r²SCAN": 0.0}}, {"form": "B", "Cl": {"height_A": 0.5, "neighbours_A": {"Ir": [2.31, 2.31, 2.34, 2.36]}, "next_atom_beyond_those_A": 2.81, "Voronoi_volume_A3": 15.2, "from_the_nearest_Ir_site_A": 0.73, "Bader_charge_e": -0.36}, "Ir_atom_farthest_off_a_site": {"height_A": 0.03, "neighbours_A": {"Cl": [2.31], "Ir": [2.45, 2.53, 2.59, 2.61, 2.61, 2.77, 2.78, 3.01]}, "next_atom_beyond_those_A": 3.56, "Voronoi_volume_A3": 14.9, "from_the_nearest_Ir_site_A": 1.62}, "Cl_to_that_A": 2.31, "host_atoms_well_off_their_sites": 2, "over_the_lowest_form_eV": {"r²SCAN": 2.84}}], "lowest_form_over_the_lowest_state_of_Cl_here_eV": {"r²SCAN": 2.0, "PBEsol": 2.0, "RPBE": 1.95}, "main_hops": [{"hop": 1, "between_forms": ["A", "A"], "atoms_that_move_A": [["Cl", 2.72]], "Cl_at_the_top": {"height_A": 0.45, "neighbours_A": {"Ir": [2.22, 2.28, 2.28, 2.34, 2.35, 2.53, 2.53, 2.77]}, "next_atom_beyond_those_A": 3.15, "Voronoi_volume_A3": 11.6, "Bader_charge_e": -0.43}, "top_over_its_two_ends_eV": {"r²SCAN": [1.11, 1.11]}, "top_over_the_lowest_form_eV": {"r²SCAN": 1.11}}, {"hop": 2, "between_forms": ["B", "one that isn't listed"], "atoms_that_move_A": [["Ir", 2.04], ["Cl", 1.07], ["Ir", 1.02]], "Cl_at_the_top": {"height_A": 0.52, "neighbours_A": {"Ir": [2.3, 2.3, 2.34, 2.34]}, "next_atom_beyond_those_A": 2.77, "Voronoi_volume_A3": 15.1, "Bader_charge_e": -0.36}, "top_over_the_lowest_form_eV": {"r²SCAN": 3.0}}, {"hop": 3, "between_forms": ["B", "A"], "atoms_that_move_A": [["Ir", 1.52], ["Ir", 1.48], ["Cl", 1.39]], "Cl_at_the_top": {"height_A": 0.49, "neighbours_A": {"Ir": [2.24, 2.28, 2.3, 2.33]}, "next_atom_beyond_those_A": 2.8, "Voronoi_volume_A3": 14.6, "Bader_charge_e": -0.37}, "top_over_its_two_ends_eV": {"r²SCAN": [0.2, 3.03]}, "top_over_the_lowest_form_eV": {"r²SCAN": 3.03}}], "lowest_route_along_[1-10]": {"hops_in_a_repeat": 1, "repeat_A": {"[1-10]": 2.72, "[11-1]": 0.0}, "highest_hop": 1, "migration_barrier_eV": {"r²SCAN": 1.11, "PBEsol": 0.82, "RPBE": 0.95}}, "lowest_route_along_[11-1]": {"hops_in_a_repeat": 6, "repeat_A": {"[1-10]": 0.0, "[11-1]": 6.66}, "highest_hop": 3, "migration_barrier_eV": {"r²SCAN": 3.03, "PBEsol": 3.24, "RPBE": 2.68}}}], "result": {"in the perfect crystal": {"carried_in_r²SCAN_by": "Cl in place of Ir, with one Ir vacancy", "activation_energy_eV": {"r²SCAN": 3.19, "PBEsol": 3.47, "RPBE": 2.98}}, "along [1-10]": {"carried_in_r²SCAN_by": "Cl in place of Ir, with one Ir vacancy", "activation_energy_eV": {"r²SCAN": 2.72, "PBEsol": 2.81, "RPBE": 2.52}}, "along [11-1]": {"carried_in_r²SCAN_by": "Cl in place of Ir, with one Ir vacancy", "activation_energy_eV": {"r²SCAN": 2.83, "PBEsol": 3.08, "RPBE": 2.6}}, "segregation_energy_eV_negative_if_bound": {"r²SCAN": -1.52, "PBEsol": -1.61, "RPBE": -1.47}, "easiest_top_over_the_lowest_state_in_the_perfect_crystal_eV": {"r²SCAN": 1.2, "PBEsol": 1.2, "RPBE": 1.06}, "easiest_direction_less_the_perfect_crystal_eV": {"r²SCAN": -0.47, "PBEsol": -0.66, "RPBE": -0.46}, "agreement": "The methods agree on the sign. In r²SCAN, PBEsol and RPBE the activation energy is lower along the boundary. They span 0.20 eV, or 30% of the largest.", "with_the_segregation_energy_counted": {"about": "That difference plus the segregation energy is the change in the activation energy of the flux of Cl, while it's dilute and in equilibrium with the perfect crystal. A strongly bound one soon fills its sites, and then gains less.", "easiest_direction_less_the_perfect_crystal_eV": {"r²SCAN": -1.99, "PBEsol": -2.27, "RPBE": -1.92}, "agreement": "The methods agree on the sign. In r²SCAN, PBEsol and RPBE that flux has a lower activation energy along the boundary. They span 0.35 eV, or 15% of the largest."}, "log10_rates": {"about": "The common logarithm of (kT/h) exp(−E/kT), per second, with that activation energy as E. The prefactor is assumed, and entropies and correlation are left out, so it may be off by a few powers of ten.", "at_100_C": {"easiest direction": {"r²SCAN": -23.8, "PBEsol": -25.1, "RPBE": -21.1, "spread": 4.0}, "perfect crystal": {"r²SCAN": -30.2, "PBEsol": -34.0, "RPBE": -27.4, "spread": 6.6}}, "at_400_C": {"easiest direction": {"r²SCAN": -7.2, "PBEsol": -7.9, "RPBE": -5.7, "spread": 2.2}, "perfect crystal": {"r²SCAN": -10.7, "PBEsol": -12.8, "RPBE": -9.2, "spread": 3.6}}}}, "structures": {"of": "Cl in place of Ir, with one Ir vacancy, at the boundary, relaxed in r²SCAN", "cell_A": [[5.4376, 6.6597, 0.0], [-5.4376, 6.6597, 0.0], [0.0, 0.0, 25.5687]], "boundary_at_z_A": 12.78, "symbols": "Ir Ir Ir Ir Ir Ir Ir Ir Ir Ir Ir Ir Ir Ir Ir Ir Ir Ir Ir Ir Ir Ir Ir Ir Ir Ir Ir Ir Ir Ir Ir Ir Ir Ir Ir Ir Ir Ir Ir Ir Ir Ir Ir Ir Ir Ir Ir Ir Ir Ir Ir Ir Ir Ir Ir Ir Ir Ir Ir Ir Ir Ir Ir Ir Ir Ir Ir Ir Ir Ir Ir Ir Ir Ir Ir Ir Ir Ir Ir Ir Ir Ir Ir Ir Ir Ir Ir Ir Ir Ir Ir Ir Ir Ir Ir Ir Ir Ir Ir Ir Ir Ir Ir Ir Ir Ir Ir Ir Ir Ir Ir Ir Ir Ir Ir Ir Ir Ir Ir Ir Ir Ir Ir Ir Ir Ir Cl", "lowest_form_A": [[-0.68, 8.27, 0.54], [-2.04, 12.76, 1.37], [-2.04, 9.43, 24.2], [-0.68, 11.6, 25.03], [2.04, 1.61, 0.54], [0.68, 6.1, 1.37], [0.68, 2.77, 24.2], [2.04, 4.94, 25.03], [2.04, 8.27, 0.54], [0.68, 12.76, 1.37], [0.68, 9.43, 24.2], [2.04, 11.6, 25.03], [4.76, 8.27, 0.54], [3.4, 12.76, 1.37], [3.4, 9.43, 24.2], [4.76, 11.6, 25.03], [-0.68, 10.52, 2.01], [-2.04, 8.32, 2.84], [-0.68, 12.75, 3.7], [-2.04, 10.53, 4.4], [-0.68, 8.32, 5.23], [-2.04, 12.77, 6.04], [-0.68, 10.53, 6.77], [-2.03, 8.32, 7.57], [-0.67, 12.74, 8.39], [-2.04, 10.54, 9.13], [-0.69, 8.35, 9.95], [-2.03, 12.79, 10.69], [-2.04, 8.4, 12.22], [-0.68, 7.23, 14.13], [-2.04, 9.43, 14.86], [-0.67, 11.65, 15.62], [-2.04, 7.23, 16.48], [-0.68, 9.44, 17.18], [-2.04, 11.66, 17.99], [-0.68, 7.21, 18.82], [-2.04, 9.44, 19.53], [-0.68, 11.65, 20.35], [-2.04, 7.2, 21.17], [-0.68, 9.42, 21.87], [-2.04, 11.65, 22.72], [-0.68, 7.19, 23.56], [2.04, 3.86, 2.02], [0.68, 1.66, 2.85], [2.04, 6.09, 3.7], [0.68, 3.88, 4.42], [2.04, 1.66, 5.22], [0.68, 6.11, 6.03], [2.04, 3.88, 6.76], [0.68, 1.66, 7.56], [2.04, 6.11, 8.39], [0.68, 3.89, 9.09], [2.06, 1.65, 9.94], [0.67, 6.14, 10.8], [1.96, 3.86, 11.4], [0.67, 1.71, 12.25], [0.66, 5.07, 13.33], [2.04, 0.57, 14.15], [0.7, 2.82, 14.78], [2.04, 4.99, 15.59], [0.68, 0.56, 16.48], [2.04, 2.79, 17.18], [0.68, 4.99, 17.99], [2.04, 0.55, 18.82], [0.68, 2.78, 19.53], [2.04, 5.0, 20.35], [0.68, 0.55, 21.17], [2.04, 2.76, 21.87], [0.68, 4.99, 22.72], [2.04, 0.53, 23.55], [2.04, 10.52, 2.02], [0.68, 8.32, 2.84], [2.04, 12.75, 3.7], [0.68, 10.53, 4.4], [2.04, 8.32, 5.22], [0.68, 12.77, 6.04], [2.03, 10.54, 6.76], [0.67, 8.32, 7.57], [2.04, 12.76, 8.39], [0.66, 10.54, 9.14], [2.01, 8.33, 9.96], [0.71, 12.79, 10.74], [2.04, 10.52, 11.41], [0.67, 8.42, 12.23], [0.72, 11.73, 13.3], [2.03, 7.22, 14.15], [0.66, 9.47, 14.78], [2.04, 11.66, 15.62], [0.68, 7.23, 16.48], [2.04, 9.44, 17.18], [0.68, 11.65, 18.0], [2.04, 7.2, 18.81], [0.68, 9.44, 19.53], [2.03, 11.65, 20.33], [0.68, 7.21, 21.17], [2.04, 9.43, 21.87], [0.68, 11.65, 22.72], [2.04, 7.19, 23.56], [4.76, 10.52, 2.02], [3.4, 8.32, 2.85], [4.76, 12.75, 3.69], [3.39, 10.54, 4.41], [4.75, 8.33, 5.22], [3.4, 12.77, 6.03], [4.76, 10.55, 6.77], [3.39, 8.32, 7.57], [4.76, 12.77, 8.39], [3.39, 10.56, 9.1], [4.75, 8.32, 9.94], [3.4, 12.78, 10.78], [4.75, 10.54, 11.41], [3.4, 8.36, 12.25], [3.39, 11.72, 13.32], [4.76, 7.23, 14.17], [3.39, 9.46, 14.8], [4.76, 11.66, 15.62], [3.39, 7.21, 16.44], [4.76, 9.44, 17.18], [3.39, 11.67, 17.98], [4.75, 7.2, 18.81], [3.4, 9.44, 19.53], [4.76, 11.65, 20.33], [3.4, 7.2, 21.17], [4.75, 9.43, 21.87], [3.4, 11.65, 22.72], [4.76, 7.19, 23.56], [-1.51, 11.41, 12.51]], "top_of_the_easiest_route_A": [[-0.68, 8.27, 0.54], [-2.04, 12.76, 1.37], [-2.04, 9.43, 24.2], [-0.68, 11.6, 25.03], [2.04, 1.61, 0.54], [0.68, 6.1, 1.37], [0.68, 2.77, 24.2], [2.04, 4.94, 25.03], [2.04, 8.27, 0.54], [0.68, 12.76, 1.37], [0.68, 9.43, 24.2], [2.04, 11.6, 25.03], [4.76, 8.27, 0.54], [3.4, 12.76, 1.37], [3.4, 9.43, 24.2], [4.76, 11.6, 25.03], [-0.68, 10.52, 2.01], [-2.04, 8.32, 2.84], [-0.68, 12.75, 3.7], [-2.04, 10.54, 4.4], [-0.68, 8.32, 5.22], [-2.04, 12.77, 6.04], [-0.69, 10.53, 6.76], [-2.04, 8.33, 7.57], [-0.68, 12.76, 8.38], [-2.03, 10.54, 9.14], [-0.69, 8.33, 9.93], [-2.05, 12.76, 10.67], [-1.99, 8.52, 12.24], [-0.68, 7.21, 14.15], [-2.02, 9.46, 14.82], [-0.66, 11.62, 15.66], [-2.04, 7.22, 16.47], [-0.68, 9.43, 17.2], [-2.03, 11.65, 17.99], [-0.68, 7.2, 18.82], [-2.04, 9.44, 19.53], [-0.68, 11.65, 20.35], [-2.04, 7.2, 21.17], [-0.68, 9.42, 21.87], [-2.04, 11.65, 22.72], [-0.68, 7.19, 23.56], [2.04, 3.86, 2.02], [0.68, 1.66, 2.85], [2.03, 6.1, 3.7], [0.68, 3.88, 4.42], [2.04, 1.66, 5.22], [0.67, 6.11, 6.02], [2.04, 3.88, 6.76], [0.68, 1.66, 7.57], [2.03, 6.12, 8.39], [0.67, 3.89, 9.08], [2.05, 1.65, 9.96], [0.67, 6.11, 10.76], [1.96, 3.88, 11.39], [0.69, 1.71, 12.24], [0.63, 5.05, 13.33], [2.05, 0.55, 14.12], [0.71, 2.81, 14.77], [2.03, 4.99, 15.62], [0.69, 0.55, 16.44], [2.05, 2.78, 17.17], [0.68, 4.99, 18.0], [2.04, 0.54, 18.82], [0.68, 2.77, 19.53], [2.05, 4.99, 20.34], [0.68, 0.55, 21.17], [2.04, 2.76, 21.87], [0.68, 4.99, 22.72], [2.04, 0.53, 23.56], [2.04, 10.52, 2.02], [0.68, 8.32, 2.84], [2.04, 12.76, 3.7], [0.67, 10.54, 4.4], [2.04, 8.32, 5.22], [0.68, 12.77, 6.03], [2.03, 10.54, 6.76], [0.67, 8.32, 7.57], [2.03, 12.77, 8.38], [0.66, 10.54, 9.14], [2.02, 8.35, 9.93], [0.68, 12.76, 10.7], [2.0, 10.56, 11.45], [0.76, 8.31, 12.24], [-0.28, 10.58, 12.66], [2.02, 7.23, 14.2], [0.68, 9.46, 14.82], [2.04, 11.65, 15.59], [0.68, 7.22, 16.49], [2.03, 9.44, 17.18], [0.68, 11.65, 17.99], [2.04, 7.2, 18.82], [0.68, 9.44, 19.54], [2.03, 11.65, 20.34], [0.68, 7.2, 21.17], [2.04, 9.42, 21.87], [0.68, 11.65, 22.72], [2.04, 7.19, 23.55], [4.76, 10.52, 2.02], [3.4, 8.32, 2.84], [4.75, 12.75, 3.69], [3.39, 10.54, 4.41], [4.76, 8.33, 5.22], [3.39, 12.77, 6.03], [4.75, 10.55, 6.78], [3.39, 8.33, 7.57], [4.75, 12.77, 8.39], [3.38, 10.56, 9.1], [4.76, 8.34, 9.94], [3.37, 12.8, 10.82], [4.74, 10.56, 11.41], [3.41, 8.45, 12.26], [3.39, 11.73, 13.34], [4.78, 7.26, 14.18], [3.39, 9.48, 14.81], [4.76, 11.66, 15.63], [3.4, 7.2, 16.48], [4.76, 9.44, 17.18], [3.39, 11.65, 17.98], [4.77, 7.2, 18.81], [3.41, 9.43, 19.53], [4.76, 11.65, 20.32], [3.4, 7.2, 21.17], [4.76, 9.42, 21.87], [3.4, 11.65, 22.72], [4.76, 7.19, 23.56], [-1.7, 12.27, 12.88]]}, "run_times": ["search for forms and paths on the learned potential PET-MAD, 28 runs (107 to 129 atoms): 2 to 1,032 s each on 8 vCPUs (AMD EPYC, Intel Xeon).", "search for forms and paths on the learned potential PET-MAD, 2 runs (127 to 129 atoms): 3,545 to 6,392 s each on 16 vCPUs (AMD EPYC).", "force constants on the learned potential PET-MAD, from which DFT's optimiser starts, 17 runs (127 to 129 atoms): 36 to 191 s each on 8 vCPUs (AMD EPYC, Intel Xeon).", "r²SCAN relaxations of forms, paths and saddles in the DFT code, 25 runs (127 to 129 atoms): 14 to 132 s each on one H100.", "r²SCAN single point, with a search for lower electronic states, in the DFT code, 18 runs (107 to 129 atoms): 40 to 74 s each on one H100.", "PBEsol stresses of the perfect crystal, for its lattice, in the DFT code (1 atoms): 5 s on 16 vCPUs (AMD EPYC).", "PBEsol single point, with a search for lower electronic states, in the DFT code, 11 runs (108 to 129 atoms): 21 to 28 s each on one H100.", "RPBE stresses of the perfect crystal, for its lattice, in the DFT code (1 atoms): 5 s on 16 vCPUs (AMD EPYC).", "RPBE single point, with a search for lower electronic states, in the DFT code, 11 runs (108 to 129 atoms): 20 to 39 s each on one H100.", "r²SCAN relaxations of forms, paths and saddles in the DFT code (129 atoms): 4,086 s on 16 vCPUs (AMD EPYC 9755).", "r²SCAN single point, with a search for lower electronic states, in the DFT code, 2 runs (108 to 128 atoms): 49 to 52 s each on one H200.", "r²SCAN relaxations of forms, paths and saddles in the DFT code, 6 runs (107 to 108 atoms): 305 to 2,623 s each on 8 vCPUs (AMD EPYC, Intel Xeon).", "PBEsol single point, with a search for lower electronic states, in the DFT code, 3 runs (107 to 108 atoms): 110 to 126 s each on 16 vCPUs (AMD EPYC).", "RPBE single point, with a search for lower electronic states, in the DFT code, 3 runs (107 to 108 atoms): 113 to 550 s each on 16 vCPUs (AMD EPYC, Intel Xeon)."]}